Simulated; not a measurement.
{"material": "amorphous Sb₁₈Si₁₇Se₃₃.₁S₃₁.₉", "family": "chalcogenide glasses", "design": {"Ge": 0, "As": 0, "Sb": 18, "Si": 17, "Ga": 0, "chalcogens": {"Se": 51, "S": 49}}, "nominal_atomic_percent": {"Sb": 18, "Si": 17, "Se": 33.15, "S": 31.85}, "method": "One small cell of this glass. Two learned potentials were used, both NEPs fitted to r²SCAN-D3. The second is the first, fitted further with 1,739 structures of Sb with S, Se or Te. The second quenched this cell from the melt, at the density of its own larger glasses. The first's quench, which is also among the runs, only gave the glass's own record its density. r²SCAN-D3 in the DFT code relaxed the atoms without spin, with the volume held, and HSE06 was run on the result. A gap lies between a cell's highest filled and lowest empty levels at Γ. The gap without tail states leaves about four orbitals per hundred atoms out of each band. The formation energy is from the elements' crystals, with no correction. The quench is many orders of magnitude faster than any real melt's, and the glass has no hydrogen or pores, so a deposited film may be denser or lighter. This composition may crystallise or unmix when it is really melted. The potentials' structures are approximate, which can leave the gaps a little too narrow, and the second's haven't been compared with measurements. No glass with Sb and without Ge was compared with measurements.", "check_against_measurements": "None of these values has been checked against measurements.", "atoms_in_the_cell": {"S": 25, "Sb": 14, "Se": 26, "Si": 14}, "shows_crystalline_order": false, "formation_energy_ev_per_atom": -0.387, "r2scan_gap_ev": null, "r2scan_gap_without_tail_states_ev": 2.331, "hse06_gap_ev": null, "hse06_gap_without_tail_states_ev": 2.855, "relaxation": {"converged": true, "largest_force_left_ev_per_angstrom": 0.032}, "structure_from_the_learned_potential": {"cubic_cell_side_angstrom": 13.475, "positions_angstrom": {"S": [[10.303, 10.035, 0.95], [11.17, 3.817, 8.981], [5.759, 0.078, 9.764], [12.882, 2.241, 1.218], [11.366, 9.149, 4.169], [4.492, 10.412, 10.961], [3.13, 11.205, 2.691], [12.47, 11.806, 12.313], [12.572, 1.156, 7.297], [12.973, 4.576, 11.961], [9.665, 5.346, 6.055], [10.383, 12.218, 3.675], [13.286, 11.46, 2.041], [3.384, 7.742, 8.766], [8.195, 10.304, 5.494], [7.564, 3.006, 4.625], [7.131, 8.687, 12.312], [5.135, 8.719, 3.838], [0.629, 11.196, 5.355], [5.33, 0.607, 6.209], [10.734, 0.453, 9.962], [8.976, 6.144, 10.659], [10.946, 1.75, 4.449], [4.065, 10.962, 7.789], [9.059, 1.912, 7.28]], "Sb": [[9.792, 4.631, 12.431], [12.561, 3.545, 3.322], [2.172, 7.85, 6.555], [2.918, 0.068, 5.827], [4.348, 3.595, 10.931], [12.55, 12.766, 8.849], [8.316, 12.078, 7.193], [1.34, 11.025, 12.494], [5.871, 6.852, 13.386], [8.917, 4.204, 8.148], [6.405, 2.591, 1.438], [3.391, 4.065, 5.547], [2.731, 1.017, 0.699], [1.194, 6.115, 11.006]], "Se": [[10.809, 11.158, 7.323], [10.241, 4.422, 2.519], [3.903, 5.235, 3.222], [1.929, 0.165, 11.894], [13.282, 8.322, 7.634], [5.236, 0.802, 13.455], [8.516, 1.129, 1.848], [2.553, 1.123, 8.204], [9.826, 6.792, 0.389], [6.115, 6.046, 6.16], [4.76, 6.16, 11.126], [2.155, 2.102, 4.345], [2.113, 4.054, 9.7], [1.304, 5.415, 6.215], [2.595, 3.637, 0.238], [3.755, 8.467, 0.348], [13.436, 8.494, 13.115], [10.375, 9.355, 10.991], [7.308, 3.821, 12.797], [1.425, 8.32, 3.197], [7.511, 10.538, 9.123], [0.08, 5.645, 1.87], [1.087, 10.191, 10.016], [7.576, 6.255, 3.042], [5.55, 3.322, 8.563], [12.855, 6.594, 9.119]], "Si": [[7.854, 5.073, 4.986], [0.34, 3.977, 0.369], [11.423, 10.66, 2.632], [9.045, 7.792, 11.992], [9.326, 2.563, 3.426], [5.462, 11.476, 9.345], [10.235, 10.669, 5.121], [11.715, 9.871, 12.777], [4.819, 1.197, 8.188], [3.194, 9.775, 9.387], [10.877, 1.815, 8.35], [3.479, 9.091, 2.499], [1.202, 10.619, 3.472], [5.508, 6.614, 4.007]]}}, "structure_relaxed_by_dft": {"cubic_cell_side_angstrom": 13.475, "positions_angstrom": {"S": [[10.184, 11.563, 1.15], [10.676, 3.69, 9.647], [5.453, 12.487, 9.958], [12.812, 2.433, 1.283], [11.417, 9.663, 3.947], [3.994, 9.523, 10.828], [3.279, 11.131, 2.336], [12.621, 12.156, 12.103], [12.446, 1.422, 7.46], [13.233, 3.628, 11.542], [9.499, 5.713, 6.59], [10.983, 12.858, 4.269], [0.027, 11.913, 1.979], [2.99, 7.108, 8.683], [8.508, 10.666, 5.532], [7.575, 3.455, 4.675], [6.819, 8.379, 11.839], [4.773, 8.815, 4.156], [1.255, 11.914, 5.215], [6.32, 13.215, 6.674], [10.609, 0.194, 9.94], [9.894, 6.786, 10.859], [11.087, 2.546, 4.603], [3.209, 10.539, 7.839], [8.928, 2.013, 7.42]], "Sb": [[10.334, 5.516, 13.028], [12.576, 4.095, 3.124], [2.144, 7.018, 6.331], [3.444, 13.078, 5.18], [3.934, 2.988, 11.104], [12.606, 12.836, 8.784], [8.044, 11.674, 7.725], [0.896, 10.424, 12.366], [5.99, 6.569, 13.294], [8.616, 4.235, 8.451], [6.856, 3.3, 1.198], [3.968, 3.542, 5.33], [3.018, 1.043, 0.493], [0.984, 5.568, 10.398]], "Se": [[11.473, 10.817, 7.443], [10.212, 5.117, 2.635], [3.966, 5.306, 3.353], [2.583, 0.574, 11.531], [13.206, 7.554, 7.068], [5.527, 1.589, 13.121], [8.723, 1.678, 1.935], [3.066, 0.734, 7.512], [9.48, 7.71, 0.679], [5.83, 6.063, 6.49], [4.709, 5.58, 11.269], [2.7, 1.77, 3.871], [2.377, 3.764, 9.113], [1.71, 4.449, 6.394], [2.65, 3.629, 0.31], [3.547, 7.833, 0.621], [12.499, 8.947, 13.402], [9.564, 10.39, 11.379], [7.932, 4.313, 12.526], [1.196, 8.679, 3.328], [6.66, 9.54, 8.254], [13.419, 5.906, 0.959], [0.439, 9.298, 10.033], [7.581, 6.872, 3.603], [5.856, 2.344, 9.323], [12.661, 5.714, 8.428]], "Si": [[7.798, 5.47, 5.38], [0.323, 3.902, 0.087], [11.565, 11.455, 2.778], [8.936, 8.277, 12.025], [9.416, 3.155, 3.551], [4.886, 10.58, 9.186], [10.588, 11.076, 5.364], [11.225, 10.754, 12.921], [5.193, 0.395, 8.341], [2.562, 9.117, 9.308], [10.681, 1.826, 8.59], [3.353, 8.949, 2.536], [1.378, 10.961, 3.326], [5.412, 6.785, 4.335]]}}, "notes_on_the_results": {"why_null": "Values of r2scan_gap_ev and hse06_gap_ev that aren't known to be sound are left out."}, "run_times": ["the first learned potential's quench at 0.5 K/ps in LAMMPS, 4 melts to a run, 4 runs (399 to 401 atoms): 5,213 to 8,004 s each on 4 vCPUs (AMD EPYC).", "the second learned potential's quench at 0.5 K/ps in LAMMPS, 16 melts to a run: 7,479 s on 16 vCPUs (AMD EPYC).", "the second learned potential's quench of small cells in LAMMPS, 6 cells to a run: 116 s on 8 vCPUs (AMD EPYC).", "r²SCAN-D3 relaxation of the atoms in the DFT code, 6 cells to a run: 1,252 s on 16 vCPUs (Intel Xeon).", "HSE06 single point, 6 cells to a run: 155 s on 16 vCPUs (Intel Xeon).", "r²SCAN-D3 single point, 6 cells to a run: 57 s on 16 vCPUs (Intel Xeon)."]}